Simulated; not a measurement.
{"series": "On bare anatase TiO₂(101), a reagent hands one F to one Ti atom, while the rest of it bonds to an O atom", "what_changes": "the reagent", "about": "These values are gathered from the members' own records, and the series may have further members that aren't given here. A pair of members is compared in the methods that have both. The methods disagree on it if two put it in opposite orders, each by more than any stated margin, and it's otherwise too close to tell if one is within that margin. Signs are counted likewise. A percentage is null where the mean size is within the margin. Agreement between methods doesn't show that they're right.", "quantities": [{"quantity": "the barrier from the lowest earlier minimum on the surface to the saddle, in eV", "methods_and_checks": ["A model of a step in thermal atomic layer etching. Materials and reagents are varied systematically, so this pair needn't be a known or workable etch. A star marks what is bound to the surface. Each gas is the one written molecule, though some would condense or form dimers, as those of Al and Ga do strongly. Plane-wave PAW DFT on slabs in the DFT code, with no zero-point terms. A learned potential proposed the structures, r²SCAN+rVV10 converged them, and any other method is a single point on those. This sort of step hasn't been checked against measurements on surfaces. RPBE has no dispersion term, so can put a state that dispersion binds, as it does a large adsorbed molecule, far too high. The methods' agreement is therefore also counted without it. A search with twice the effort and another seed led DFT to a highest saddle or a product over 0.1 eV lower in 8 of 28 repeated cases (by up to 1.19 eV), and to another sort of outcome in 3. On bare oxides alone, it found a lower one in 4 of 7. Products in which the halogen has also taken the site of one of the surface's O weren't sought, so the series leave out the few that turned up. "], "members": [{"member": "CF₄", "note": "O* + CF₄ → O–CF₃* + F*. C goes to a bridging O of the same Ti atom.", "r²SCAN+rVV10": 2.38, "HSE06-D3(BJ)": 2.66, "rev-vdW-DF2": 2.25, "RPBE": 2.52, "ωB97M-V": 2.64}, {"member": "MoF₆", "note": "O* + MoF₆ → O–MoF₅* + F*. Mo goes to a bridging O of the same Ti atom. Another pose relaxed to a reacted state, so there may be an easier way. Its own record lists a doubt.", "r²SCAN+rVV10": 0.27, "HSE06-D3(BJ)": 0.23, "rev-vdW-DF2": 0.32, "RPBE": 0.34}, {"member": "NbF₅", "note": "O* + NbF₅ → O–NbF₄* + F*. Nb goes to a bridging O of the same Ti atom. The Nb–O bond is already made at the path's start, and its forming may have a barrier. No path was converged up to one of its minima, so a higher saddle may lie there. Its own record lists a doubt.", "r²SCAN+rVV10": 0.43, "HSE06-D3(BJ)": 0.37, "rev-vdW-DF2": 0.45, "RPBE": 0.39, "ωB97M-V": 0.47}, {"member": "SF₄", "note": "O* + SF₄ → O–SF₃* + F*. S goes to a bridging O that isn't bonded to that Ti atom. A path with no barrier was found."}], "agreement": {"margin": 0.03, "all methods but RPBE": {"on_each_member's_sign": {"agree": 3, "disagree": 0}, "on_each_pair's_order": {"agree": 3, "disagree": 0}}, "all methods": {"on_each_member's_sign": {"agree": 3, "disagree": 0}, "on_each_pair's_order": {"agree": 3, "disagree": 0}}, "HSE06-D3(BJ) against r²SCAN+rVV10": {"on_each_member's_sign": {"agree": 3, "disagree": 0}, "on_each_pair's_order": {"agree": 3, "disagree": 0}, "mean_difference": 0.06, "mean_absolute_difference_as_percent_of_the_mean_size": 12.3, "mean_absolute_difference_in_changes_between_members_as_percent_of_their_mean_size": 16.1}, "rev-vdW-DF2 against r²SCAN+rVV10": {"on_each_member's_sign": {"agree": 3, "disagree": 0}, "on_each_pair's_order": {"agree": 3, "disagree": 0}, "mean_difference": -0.02, "mean_absolute_difference_as_percent_of_the_mean_size": 6.5, "mean_absolute_difference_in_changes_between_members_as_percent_of_their_mean_size": 8.5}, "ωB97M-V against r²SCAN+rVV10": {"on_each_member's_sign": {"agree": 2, "disagree": 0}, "on_each_pair's_order": {"agree": 1, "disagree": 0}, "mean_difference": 0.15, "mean_absolute_difference_as_percent_of_the_mean_size": 10.7, "mean_absolute_difference_in_changes_between_members_as_percent_of_their_mean_size": 11.3}, "RPBE against r²SCAN+rVV10": {"on_each_member's_sign": {"agree": 3, "disagree": 0}, "on_each_pair's_order": {"agree": 3, "disagree": 0}, "mean_difference": 0.0567, "mean_absolute_difference_as_percent_of_the_mean_size": 8.1, "mean_absolute_difference_in_changes_between_members_as_percent_of_their_mean_size": 8.5}}}, {"quantity": "the largest rise on the whole way from the reactants to the products, any desorption included, in eV", "methods_and_checks": ["A model of a step in thermal atomic layer etching. Materials and reagents are varied systematically, so this pair needn't be a known or workable etch. A star marks what is bound to the surface. Each gas is the one written molecule, though some would condense or form dimers, as those of Al and Ga do strongly. Plane-wave PAW DFT on slabs in the DFT code, with no zero-point terms. A learned potential proposed the structures, r²SCAN+rVV10 converged them, and any other method is a single point on those. This sort of step hasn't been checked against measurements on surfaces. RPBE has no dispersion term, so can put a state that dispersion binds, as it does a large adsorbed molecule, far too high. The methods' agreement is therefore also counted without it. A search with twice the effort and another seed led DFT to a highest saddle or a product over 0.1 eV lower in 8 of 28 repeated cases (by up to 1.19 eV), and to another sort of outcome in 3. On bare oxides alone, it found a lower one in 4 of 7. Products in which the halogen has also taken the site of one of the surface's O weren't sought, so the series leave out the few that turned up. "], "members": [{"member": "CF₄", "note": "O* + CF₄ → O–CF₃* + F*. C goes to a bridging O of the same Ti atom.", "r²SCAN+rVV10": 2.38, "HSE06-D3(BJ)": 2.66, "rev-vdW-DF2": 2.25, "RPBE": 2.7, "ωB97M-V": 2.64}, {"member": "MoF₆", "note": "O* + MoF₆ → O–MoF₅* + F*. Mo goes to a bridging O of the same Ti atom. Another pose relaxed to a reacted state, so there may be an easier way. Its own record lists a doubt.", "r²SCAN+rVV10": 0.27, "HSE06-D3(BJ)": 0.23, "rev-vdW-DF2": 0.32, "RPBE": 0.64}, {"member": "NbF₅", "note": "O* + NbF₅ → O–NbF₄* + F*. Nb goes to a bridging O of the same Ti atom. The Nb–O bond is already made at the path's start, and its forming may have a barrier. No path was converged up to one of its minima, so a higher saddle may lie there. Its own record lists a doubt.", "r²SCAN+rVV10": 0.43, "HSE06-D3(BJ)": 0.37, "rev-vdW-DF2": 0.45, "RPBE": 0.39, "ωB97M-V": 0.47}, {"member": "SF₄", "note": "O* + SF₄ → O–SF₃* + F*. S goes to a bridging O that isn't bonded to that Ti atom. A path with no barrier was found. The rise from the adsorbed complex is unknown."}], "agreement": {"margin": 0.03, "all methods but RPBE": {"on_each_member's_sign": {"agree": 3, "disagree": 0}, "on_each_pair's_order": {"agree": 3, "disagree": 0}}, "all methods": {"on_each_member's_sign": {"agree": 3, "disagree": 0}, "on_each_pair's_order": {"agree": 2, "disagree": 1}}, "HSE06-D3(BJ) against r²SCAN+rVV10": {"on_each_member's_sign": {"agree": 3, "disagree": 0}, "on_each_pair's_order": {"agree": 3, "disagree": 0}, "mean_difference": 0.06, "mean_absolute_difference_as_percent_of_the_mean_size": 12.3, "mean_absolute_difference_in_changes_between_members_as_percent_of_their_mean_size": 16.1}, "rev-vdW-DF2 against r²SCAN+rVV10": {"on_each_member's_sign": {"agree": 3, "disagree": 0}, "on_each_pair's_order": {"agree": 3, "disagree": 0}, "mean_difference": -0.02, "mean_absolute_difference_as_percent_of_the_mean_size": 6.5, "mean_absolute_difference_in_changes_between_members_as_percent_of_their_mean_size": 8.5}, "ωB97M-V against r²SCAN+rVV10": {"on_each_member's_sign": {"agree": 2, "disagree": 0}, "on_each_pair's_order": {"agree": 1, "disagree": 0}, "mean_difference": 0.15, "mean_absolute_difference_as_percent_of_the_mean_size": 10.7, "mean_absolute_difference_in_changes_between_members_as_percent_of_their_mean_size": 11.3}, "RPBE against r²SCAN+rVV10": {"on_each_member's_sign": {"agree": 3, "disagree": 0}, "on_each_pair's_order": {"agree": 2, "disagree": 1}, "mean_difference": 0.217, "mean_absolute_difference_as_percent_of_the_mean_size": 23.7, "mean_absolute_difference_in_changes_between_members_as_percent_of_their_mean_size": 19.4}}}, {"quantity": "the saddle's energy from the gas, in eV", "methods_and_checks": ["A model of a step in thermal atomic layer etching. Materials and reagents are varied systematically, so this pair needn't be a known or workable etch. A star marks what is bound to the surface. Each gas is the one written molecule, though some would condense or form dimers, as those of Al and Ga do strongly. Plane-wave PAW DFT on slabs in the DFT code, with no zero-point terms. A learned potential proposed the structures, r²SCAN+rVV10 converged them, and any other method is a single point on those. This sort of step hasn't been checked against measurements on surfaces. RPBE has no dispersion term, so can put a state that dispersion binds, as it does a large adsorbed molecule, far too high. The methods' agreement is therefore also counted without it. A search with twice the effort and another seed led DFT to a highest saddle or a product over 0.1 eV lower in 8 of 28 repeated cases (by up to 1.19 eV), and to another sort of outcome in 3. On bare oxides alone, it found a lower one in 4 of 7. Products in which the halogen has also taken the site of one of the surface's O weren't sought, so the series leave out the few that turned up. "], "members": [{"member": "CF₄", "note": "O* + CF₄ → O–CF₃* + F*. C goes to a bridging O of the same Ti atom.", "r²SCAN+rVV10": 2.06, "HSE06-D3(BJ)": 2.43, "rev-vdW-DF2": 2.06, "RPBE": 2.7, "ωB97M-V": 2.34}, {"member": "MoF₆", "note": "O* + MoF₆ → O–MoF₅* + F*. Mo goes to a bridging O of the same Ti atom. Another pose relaxed to a reacted state, so there may be an easier way. Its own record lists a doubt.", "r²SCAN+rVV10": -0.32, "HSE06-D3(BJ)": -0.37, "rev-vdW-DF2": -0.07, "RPBE": 0.64}, {"member": "NbF₅", "note": "O* + NbF₅ → O–NbF₄* + F*. Nb goes to a bridging O of the same Ti atom. The Nb–O bond is already made at the path's start, and its forming may have a barrier. No path was converged up to one of its minima, so a higher saddle may lie there. Its own record lists a doubt.", "r²SCAN+rVV10": -1.69, "HSE06-D3(BJ)": -1.66, "rev-vdW-DF2": -1.26, "RPBE": -0.21, "ωB97M-V": -1.65}, {"member": "SF₄", "note": "O* + SF₄ → O–SF₃* + F*. S goes to a bridging O that isn't bonded to that Ti atom. A path with no barrier was found."}], "agreement": {"margin": 0.03, "all methods but RPBE": {"on_each_member's_sign": {"agree": 3, "disagree": 0}, "on_each_pair's_order": {"agree": 3, "disagree": 0}}, "all methods": {"on_each_member's_sign": {"agree": 2, "disagree": 1}, "on_each_pair's_order": {"agree": 3, "disagree": 0}}, "HSE06-D3(BJ) against r²SCAN+rVV10": {"on_each_member's_sign": {"agree": 3, "disagree": 0}, "on_each_pair's_order": {"agree": 3, "disagree": 0}, "mean_difference": 0.117, "mean_absolute_difference_as_percent_of_the_mean_size": 11.1, "mean_absolute_difference_in_changes_between_members_as_percent_of_their_mean_size": 11.2}, "rev-vdW-DF2 against r²SCAN+rVV10": {"on_each_member's_sign": {"agree": 3, "disagree": 0}, "on_each_pair's_order": {"agree": 3, "disagree": 0}, "mean_difference": 0.227, "mean_absolute_difference_as_percent_of_the_mean_size": 16.7, "mean_absolute_difference_in_changes_between_members_as_percent_of_their_mean_size": 11.5}, "ωB97M-V against r²SCAN+rVV10": {"on_each_member's_sign": {"agree": 2, "disagree": 0}, "on_each_pair's_order": {"agree": 1, "disagree": 0}, "mean_difference": 0.16, "mean_absolute_difference_as_percent_of_the_mean_size": 8.5, "mean_absolute_difference_in_changes_between_members_as_percent_of_their_mean_size": 6.4}, "RPBE against r²SCAN+rVV10": {"on_each_member's_sign": {"agree": 2, "disagree": 1}, "on_each_pair's_order": {"agree": 3, "disagree": 0}, "mean_difference": 1.03, "mean_absolute_difference_as_percent_of_the_mean_size": 75.7, "mean_absolute_difference_in_changes_between_members_as_percent_of_their_mean_size": 22.4}}}, {"quantity": "the adsorption energy, in eV", "methods_and_checks": ["A model of a step in thermal atomic layer etching. Materials and reagents are varied systematically, so this pair needn't be a known or workable etch. A star marks what is bound to the surface. Each gas is the one written molecule, though some would condense or form dimers, as those of Al and Ga do strongly. Plane-wave PAW DFT on slabs in the DFT code, with no zero-point terms. A learned potential proposed the structures, r²SCAN+rVV10 converged them, and any other method is a single point on those. This sort of step hasn't been checked against measurements on surfaces. RPBE has no dispersion term, so can put a state that dispersion binds, as it does a large adsorbed molecule, far too high. The methods' agreement is therefore also counted without it. A search with twice the effort and another seed led DFT to a highest saddle or a product over 0.1 eV lower in 8 of 28 repeated cases (by up to 1.19 eV), and to another sort of outcome in 3. On bare oxides alone, it found a lower one in 4 of 7. Products in which the halogen has also taken the site of one of the surface's O weren't sought, so the series leave out the few that turned up. "], "members": [{"member": "CF₄", "note": "O* + CF₄ → O–CF₃* + F*.", "r²SCAN+rVV10": -0.32, "HSE06-D3(BJ)": -0.22, "rev-vdW-DF2": -0.19, "ωB97M-V": -0.3}, {"member": "MoF₆", "note": "O* + MoF₆ → O–MoF₅* + F*. Its own record lists a doubt.", "r²SCAN+rVV10": -0.6, "HSE06-D3(BJ)": -0.6, "rev-vdW-DF2": -0.39, "RPBE": 0.3}, {"member": "NbF₅", "note": "O* + NbF₅ → O–NbF₄* + F*. The gas is bound as an adduct, by its Nb to the surface's O. Its own record lists a doubt.", "r²SCAN+rVV10": -2.12, "HSE06-D3(BJ)": -2.04, "rev-vdW-DF2": -1.7, "RPBE": -0.6, "ωB97M-V": -2.13}, {"member": "SF₄", "note": "O* + SF₄ → O–SF₃* + F*. A ligand has all but passed to the surface. Its own record lists a doubt.", "r²SCAN+rVV10": -1.11, "HSE06-D3(BJ)": -0.95, "rev-vdW-DF2": -0.9, "RPBE": 0.03, "ωB97M-V": -1.02}]}, {"quantity": "the reaction energy, in eV", "methods_and_checks": ["A model of a step in thermal atomic layer etching. Materials and reagents are varied systematically, so this pair needn't be a known or workable etch. A star marks what is bound to the surface. Each gas is the one written molecule, though some would condense or form dimers, as those of Al and Ga do strongly. Plane-wave PAW DFT on slabs in the DFT code, with no zero-point terms. A learned potential proposed the structures, r²SCAN+rVV10 converged them, and any other method is a single point on those. This sort of step hasn't been checked against measurements on surfaces. RPBE has no dispersion term, so can put a state that dispersion binds, as it does a large adsorbed molecule, far too high. The methods' agreement is therefore also counted without it. A search with twice the effort and another seed led DFT to a highest saddle or a product over 0.1 eV lower in 8 of 28 repeated cases (by up to 1.19 eV), and to another sort of outcome in 3. On bare oxides alone, it found a lower one in 4 of 7. Products in which the halogen has also taken the site of one of the surface's O weren't sought, so the series leave out the few that turned up. "], "members": [{"member": "CF₄", "note": "O* + CF₄ → O–CF₃* + F*.", "r²SCAN+rVV10": -1.36, "HSE06-D3(BJ)": -1.2, "rev-vdW-DF2": -1.13, "RPBE": -0.41, "ωB97M-V": -1.35}, {"member": "MoF₆", "note": "O* + MoF₆ → O–MoF₅* + F*. HSE06-D3(BJ) is less sure here. Its own record lists a doubt.", "r²SCAN+rVV10": -2.13, "HSE06-D3(BJ)": -2.27, "rev-vdW-DF2": -1.69, "RPBE": -0.63}, {"member": "NbF₅", "note": "O* + NbF₅ → O–NbF₄* + F*. It's to the lowest product that was found, and not the path's own. Its own record lists a doubt. r²SCAN+rVV10 chose that product, and in RPBE the path's own is lower.", "r²SCAN+rVV10": -2.07, "HSE06-D3(BJ)": -2.02, "rev-vdW-DF2": -1.55, "ωB97M-V": -2.05}, {"member": "SF₄", "note": "O* + SF₄ → O–SF₃* + F*. It's to the lowest product that was found, and not the path's own. In that product the ligand is mainly on another metal atom than the reacting one. Its own record lists a doubt.", "r²SCAN+rVV10": -1.7, "HSE06-D3(BJ)": -1.47, "rev-vdW-DF2": -1.45, "RPBE": -0.65, "ωB97M-V": -1.59}]}]}